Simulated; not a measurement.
{"formula": "RaYF5", "space_group": "C2/c", "property": "orbital make-up of the electronic states", "method": {"name": "r²SCAN, with Löwdin's projections of the states", "program": "our DFT code", "known_error": "In our tests on 61 crystals, our DFT code and VASP agreed within 0.05 eV on a centre and 1 point on a share nine times in ten, but another choice of orbitals often changes a share by 10 to 60% of itself, and typically moves a centre by 0.1 eV, or by 0.3 for an early metal's d and 0.7 for a metal's p."}, "notes": ["Our DFT code projects the states on free atoms' orbitals, made orthogonal by Löwdin's method, and our own script averages over energy, so counts and shares are approximate.", "A shell's centre is the mean energy of the middle 80% of its filled states, over all its element's atoms, and its marks are the means around their 10% and 90% points. Its count includes its share of the bonds, so a formally empty shell has one too.", "What a shell has below the lowest energy that is counted, as in the 2s bands of N, O and F, is left out, so its count can be short.", "Energies are from the valence-band top, and states are counted down to −12 eV. A shell may have gaps between its marks, so its centre is a mean and needn't be a level. Weight in a distant band can pull a mark far out, and the centre too.", "The shares of the highest filled and the lowest empty state are means over any states that are degenerate with them. Those within 0.3 eV can differ, since a flatter band nearby can outweigh that state.", "The empty d shell of Ra is projected on for the shares, and not for the counts.", "The d shells of Ra and Y are wide enough to take in part of the neighbours' states, so their weight in the filled states can be too high.", "The values leave out spin–orbit coupling.", "The remaining notes are on the crystal's structure and ground state.", "Nearly all the compounds of Ra from which the hull is built are copies of like elements' compounds, so a missing competing phase is likelier than usual.", "The gap of a halide in r²SCAN is typically 25 to 35% too narrow, by our tests."], "caution": "Some of these results are doubtful; see the notes after them.", "structure": {"cell": {"a": 4.498, "b": 16.413, "c": 5.966, "beta": 92.36}, "sites": [["Ra", "4e", 0, 0.1709, 0.25], ["Y", "4e", 0, 0.4275, 0.25], ["F", "4e", 0, 0.885, 0.25], ["F", "8f", 0.0123, 0.3192, 0.0167], ["F", "8f", 0.2232, 0.4672, 0.5888]], "relaxed_in": "r²SCAN", "starting_structure": "a guess, made by putting other elements into another crystal's structure, with its cell estimated from like compounds, by learned potentials and a fit to DFT's volumes"}, "values": {"filled_shells": {"Y 4d": {"electrons_per_atom": 0.9, "centre_eV": -1.93, "lower_mark_eV": -2.9, "upper_mark_eV": -1.0}, "F 2p": {"electrons_per_atom": 5.7, "centre_eV": -1.13, "lower_mark_eV": -2.2, "upper_mark_eV": -0.2}}, "shares_within_0.3_eV_of_the_valence_band_top_percent": {"F 2p": 97, "the rest": 3}, "shares_within_0.3_eV_of_the_conduction_band_bottom_percent": {"Y 4d": 29, "F 2p": 2, "Ra 6d": 2, "the rest": 67}, "shares_of_the_highest_filled_state_percent": {"F 2p": 97, "the rest": 2}, "shares_of_the_lowest_empty_state_percent": {"Y 4d": 17, "F 2p": 1, "the rest": 82}}, "ground_state": {"method": "r²SCAN", "program": "our DFT code", "energy_above_hull_meV_per_atom": 7, "magnetic_order": "none"}, "notes_on_the_results": {"notes": ["The rest of the states lies in shells that aren't named, such as most elements' outer s, or in no orbital, as between the atoms. At the conduction-band bottom it is so large that the named shells are a poor description. Most metals' empty p shells aren't projected on, so their neighbours' counts and shares take in part of that weight."]}, "run_times": {"this_property": ["Our DFT code, r²SCAN single point with density of states, 2 runs (14 atoms, 180 k-points, 1,690-point k-mesh for the density of states): 55 to 75 s each on 16 vCPUs (Intel Xeon).", "Of these, the runs added for the analysis of the shells (methods run: r²SCAN) used 20 vCPU-minutes.", "Of these, the runs added for the analysis of the band edges (methods run: r²SCAN) used 15 vCPU-minutes.", "A calculation may also rest on runs that weren't added for it."]}}